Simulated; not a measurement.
{"series": "On SrF₂(111), one Sr atom takes one CO after another", "what_changes": "their number", "about": "These values are gathered from the members' own records, and the series may have further members that aren't given here. A pair of members is compared in the methods that have both. The methods disagree on it if two put it in opposite orders, each by more than any stated margin, and it's otherwise too close to tell if one is within that margin. Signs are counted likewise. A percentage is null where the mean size is within the margin. Agreement between methods doesn't show that they're right.", "quantities": [{"quantity": "the energy to take up the last ligand, in eV", "methods_and_checks": ["A model of a step in thermal atomic layer etching. Materials and reagents are varied systematically, so this pair needn't be a known or workable etch. Each value is the energy of its equation's right side less the left, so a large positive one is a very unfavourable step. What isn't in square brackets is a gas. Each gas is the one written molecule, though some would condense or form dimers, as those of Al and Ga do strongly. Plane-wave PAW DFT, with no zero-point terms. Learned potentials proposed the structures, r²SCAN+rVV10 converged them, and any other method is a single point on those. RPBE has no dispersion term, so can put a state that dispersion binds, as it does a large adsorbed molecule, far too high. This sort of step hasn't been checked against measurements on surfaces. With two or more ligands on the atom, one search alone can miss a far lower form. "], "members": [{"member": "1", "note": "[surface] + CO → [Sr with 1 CO].", "r²SCAN+rVV10": -0.22, "HSE06-D3(BJ)": -0.24, "rev-vdW-DF2": -0.2, "RPBE": -0.03, "ωB97M-V": -0.21}, {"member": "2", "note": "[Sr with 1 CO] + CO → [Sr with 2 CO]. In r²SCAN+rVV10 the last CO's uptake costs energy. Only forms that hold it on this Sr atom were counted, so that state may be a forced one, whose energy includes the cost of opening the site, or a lower form was missed. By a learned potential, the surface with 2 CO on its Sr atom is metastable by about 2.0 eV.", "r²SCAN+rVV10": 1.67, "HSE06-D3(BJ)": 1.66, "rev-vdW-DF2": 1.62, "RPBE": 1.62, "ωB97M-V": 1.77}], "agreement": {"margin": 0.03, "all methods but RPBE": {"on_each_member's_sign": {"agree": 2, "disagree": 0}, "on_each_pair's_order": {"agree": 1, "disagree": 0}}, "all methods": {"on_each_member's_sign": {"agree": 1, "disagree": 0, "too_close_to_tell": 1}, "on_each_pair's_order": {"agree": 1, "disagree": 0}}, "HSE06-D3(BJ) against r²SCAN+rVV10": {"on_each_member's_sign": {"agree": 2, "disagree": 0}, "on_each_pair's_order": {"agree": 1, "disagree": 0}, "mean_difference": -0.015, "mean_absolute_difference_as_percent_of_the_mean_size": 1.6, "mean_absolute_difference_in_changes_between_members_as_percent_of_their_mean_size": 0.5}, "rev-vdW-DF2 against r²SCAN+rVV10": {"on_each_member's_sign": {"agree": 2, "disagree": 0}, "on_each_pair's_order": {"agree": 1, "disagree": 0}, "mean_difference": -0.015, "mean_absolute_difference_as_percent_of_the_mean_size": 3.7, "mean_absolute_difference_in_changes_between_members_as_percent_of_their_mean_size": 3.7}, "ωB97M-V against r²SCAN+rVV10": {"on_each_member's_sign": {"agree": 2, "disagree": 0}, "on_each_pair's_order": {"agree": 1, "disagree": 0}, "mean_difference": 0.055, "mean_absolute_difference_as_percent_of_the_mean_size": 5.8, "mean_absolute_difference_in_changes_between_members_as_percent_of_their_mean_size": 4.8}, "RPBE against r²SCAN+rVV10": {"on_each_member's_sign": {"agree": 1, "disagree": 0, "too_close_to_tell": 1}, "on_each_pair's_order": {"agree": 1, "disagree": 0}, "mean_difference": 0.07, "mean_absolute_difference_as_percent_of_the_mean_size": 12.7, "mean_absolute_difference_in_changes_between_members_as_percent_of_their_mean_size": 12.7}}}, {"quantity": "the energy for the atom to leave with its ligands, in eV", "methods_and_checks": ["A model of a step in thermal atomic layer etching. Materials and reagents are varied systematically, so this pair needn't be a known or workable etch. Each value is the energy of its equation's right side less the left, so a large positive one is a very unfavourable step. What isn't in square brackets is a gas. Each gas is the one written molecule, though some would condense or form dimers, as those of Al and Ga do strongly. Plane-wave PAW DFT, with no zero-point terms. Learned potentials proposed the structures, r²SCAN+rVV10 converged them, and any other method is a single point on those. RPBE has no dispersion term, so can put a state that dispersion binds, as it does a large adsorbed molecule, far too high. This sort of step hasn't been checked against measurements on surfaces. With two or more ligands on the atom, one search alone can miss a far lower form. "], "members": [{"member": "1", "note": "[Sr with 1 CO] → [vacancy] + SrF₂(CO).", "r²SCAN+rVV10": 6.67, "HSE06-D3(BJ)": 6.59, "rev-vdW-DF2": 6.1, "RPBE": 4.87, "ωB97M-V": 6.81}, {"member": "2", "note": "[Sr with 2 CO] → [vacancy] + SrF₂(CO)₂. In r²SCAN+rVV10 the last CO's uptake costs energy. Only forms that hold it on this Sr atom were counted, so that state may be a forced one, whose energy includes the cost of opening the site, or a lower form was missed. By a learned potential, the surface with 2 CO on its Sr atom is metastable by about 2.0 eV.", "r²SCAN+rVV10": 4.65, "HSE06-D3(BJ)": 4.64, "rev-vdW-DF2": 4.17, "RPBE": 3.06, "ωB97M-V": 4.77}], "agreement": {"margin": 0.03, "all methods but RPBE": {"on_each_member's_sign": {"agree": 2, "disagree": 0}, "on_each_pair's_order": {"agree": 1, "disagree": 0}}, "all methods": {"on_each_member's_sign": {"agree": 2, "disagree": 0}, "on_each_pair's_order": {"agree": 1, "disagree": 0}}, "HSE06-D3(BJ) against r²SCAN+rVV10": {"on_each_member's_sign": {"agree": 2, "disagree": 0}, "on_each_pair's_order": {"agree": 1, "disagree": 0}, "mean_difference": -0.045, "mean_absolute_difference_as_percent_of_the_mean_size": 0.8, "mean_absolute_difference_in_changes_between_members_as_percent_of_their_mean_size": 3.5}, "rev-vdW-DF2 against r²SCAN+rVV10": {"on_each_member's_sign": {"agree": 2, "disagree": 0}, "on_each_pair's_order": {"agree": 1, "disagree": 0}, "mean_difference": -0.525, "mean_absolute_difference_as_percent_of_the_mean_size": 9.3, "mean_absolute_difference_in_changes_between_members_as_percent_of_their_mean_size": 4.5}, "ωB97M-V against r²SCAN+rVV10": {"on_each_member's_sign": {"agree": 2, "disagree": 0}, "on_each_pair's_order": {"agree": 1, "disagree": 0}, "mean_difference": 0.13, "mean_absolute_difference_as_percent_of_the_mean_size": 2.3, "mean_absolute_difference_in_changes_between_members_as_percent_of_their_mean_size": 1.0}, "RPBE against r²SCAN+rVV10": {"on_each_member's_sign": {"agree": 2, "disagree": 0}, "on_each_pair's_order": {"agree": 1, "disagree": 0}, "mean_difference": -1.7, "mean_absolute_difference_as_percent_of_the_mean_size": 29.9, "mean_absolute_difference_in_changes_between_members_as_percent_of_their_mean_size": 10.4}}}, {"quantity": "the energy of the whole removal from this site, in eV", "methods_and_checks": ["A model of a step in thermal atomic layer etching. Materials and reagents are varied systematically, so this pair needn't be a known or workable etch. Each value is the energy of its equation's right side less the left, so a large positive one is a very unfavourable step. What isn't in square brackets is a gas. Each gas is the one written molecule, though some would condense or form dimers, as those of Al and Ga do strongly. Plane-wave PAW DFT, with no zero-point terms. Learned potentials proposed the structures, r²SCAN+rVV10 converged them, and any other method is a single point on those. RPBE has no dispersion term, so can put a state that dispersion binds, as it does a large adsorbed molecule, far too high. This sort of step hasn't been checked against measurements on surfaces. With two or more ligands on the atom, one search alone can miss a far lower form. "], "members": [{"member": "1", "note": "[surface] + CO → [vacancy] + SrF₂(CO).", "r²SCAN+rVV10": 6.44, "HSE06-D3(BJ)": 6.36, "rev-vdW-DF2": 5.91, "RPBE": 4.85, "ωB97M-V": 6.6}, {"member": "2", "note": "[surface] + 2 CO → [vacancy] + SrF₂(CO)₂.", "r²SCAN+rVV10": 6.1, "HSE06-D3(BJ)": 6.06, "rev-vdW-DF2": 5.6, "RPBE": 4.65, "ωB97M-V": 6.33}], "agreement": {"margin": 0.03, "all methods but RPBE": {"on_each_member's_sign": {"agree": 2, "disagree": 0}, "on_each_pair's_order": {"agree": 1, "disagree": 0}}, "all methods": {"on_each_member's_sign": {"agree": 2, "disagree": 0}, "on_each_pair's_order": {"agree": 1, "disagree": 0}}, "HSE06-D3(BJ) against r²SCAN+rVV10": {"on_each_member's_sign": {"agree": 2, "disagree": 0}, "on_each_pair's_order": {"agree": 1, "disagree": 0}, "mean_difference": -0.06, "mean_absolute_difference_as_percent_of_the_mean_size": 1.0, "mean_absolute_difference_in_changes_between_members_as_percent_of_their_mean_size": 11.8}, "rev-vdW-DF2 against r²SCAN+rVV10": {"on_each_member's_sign": {"agree": 2, "disagree": 0}, "on_each_pair's_order": {"agree": 1, "disagree": 0}, "mean_difference": -0.515, "mean_absolute_difference_as_percent_of_the_mean_size": 8.2, "mean_absolute_difference_in_changes_between_members_as_percent_of_their_mean_size": 8.8}, "ωB97M-V against r²SCAN+rVV10": {"on_each_member's_sign": {"agree": 2, "disagree": 0}, "on_each_pair's_order": {"agree": 1, "disagree": 0}, "mean_difference": 0.195, "mean_absolute_difference_as_percent_of_the_mean_size": 3.1, "mean_absolute_difference_in_changes_between_members_as_percent_of_their_mean_size": 20.6}, "RPBE against r²SCAN+rVV10": {"on_each_member's_sign": {"agree": 2, "disagree": 0}, "on_each_pair's_order": {"agree": 1, "disagree": 0}, "mean_difference": -1.52, "mean_absolute_difference_as_percent_of_the_mean_size": 24.2, "mean_absolute_difference_in_changes_between_members_as_percent_of_their_mean_size": 41.2}}}, {"quantity": "the energy of the whole removal from the bulk crystal, in eV", "methods_and_checks": ["A model of a step in thermal atomic layer etching. Materials and reagents are varied systematically, so this pair needn't be a known or workable etch. Each value is the energy of its equation's right side less the left, so a large positive one is a very unfavourable step. What isn't in square brackets is a gas. Each gas is the one written molecule, though some would condense or form dimers, as those of Al and Ga do strongly. Plane-wave PAW DFT, with no zero-point terms. Learned potentials proposed the structures, r²SCAN+rVV10 converged them, and any other method is a single point on those. RPBE has no dispersion term, so can put a state that dispersion binds, as it does a large adsorbed molecule, far too high. This sort of step hasn't been checked against measurements on surfaces. With two or more ligands on the atom, one search alone can miss a far lower form. "], "members": [{"member": "1", "note": "[Sr's share of the crystal] + CO → SrF₂(CO).", "r²SCAN+rVV10": 4.29, "HSE06-D3(BJ)": 4.29, "rev-vdW-DF2": 3.89, "RPBE": 3.09, "ωB97M-V": 4.36}, {"member": "2", "note": "[Sr's share of the crystal] + 2 CO → SrF₂(CO)₂.", "r²SCAN+rVV10": 3.94, "HSE06-D3(BJ)": 3.99, "rev-vdW-DF2": 3.58, "RPBE": 2.89, "ωB97M-V": 4.09}], "agreement": {"margin": 0.03, "all methods but RPBE": {"on_each_member's_sign": {"agree": 2, "disagree": 0}, "on_each_pair's_order": {"agree": 1, "disagree": 0}}, "all methods": {"on_each_member's_sign": {"agree": 2, "disagree": 0}, "on_each_pair's_order": {"agree": 1, "disagree": 0}}, "HSE06-D3(BJ) against r²SCAN+rVV10": {"on_each_member's_sign": {"agree": 2, "disagree": 0}, "on_each_pair's_order": {"agree": 1, "disagree": 0}, "mean_difference": 0.025, "mean_absolute_difference_as_percent_of_the_mean_size": 0.6, "mean_absolute_difference_in_changes_between_members_as_percent_of_their_mean_size": 14.3}, "rev-vdW-DF2 against r²SCAN+rVV10": {"on_each_member's_sign": {"agree": 2, "disagree": 0}, "on_each_pair's_order": {"agree": 1, "disagree": 0}, "mean_difference": -0.38, "mean_absolute_difference_as_percent_of_the_mean_size": 9.2, "mean_absolute_difference_in_changes_between_members_as_percent_of_their_mean_size": 11.4}, "ωB97M-V against r²SCAN+rVV10": {"on_each_member's_sign": {"agree": 2, "disagree": 0}, "on_each_pair's_order": {"agree": 1, "disagree": 0}, "mean_difference": 0.11, "mean_absolute_difference_as_percent_of_the_mean_size": 2.7, "mean_absolute_difference_in_changes_between_members_as_percent_of_their_mean_size": 22.9}, "RPBE against r²SCAN+rVV10": {"on_each_member's_sign": {"agree": 2, "disagree": 0}, "on_each_pair's_order": {"agree": 1, "disagree": 0}, "mean_difference": -1.12, "mean_absolute_difference_as_percent_of_the_mean_size": 27.3, "mean_absolute_difference_in_changes_between_members_as_percent_of_their_mean_size": 42.9}}}]}